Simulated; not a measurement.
{"material": "P-4m2 CdZnTe₂(112) [zincblende (110)] on P6₃/mmc LiO(10-12)", "family": "junctions of semiconductors and insulators", "design": {"substrate": "LiO", "film": "CdZnTe2", "fit": 1}, "method": "One abrupt interface between two stoichiometric slabs in vacuum, at 0 K, with the film strained to the substrate. Indices are on the axes of each space group's standard setting. Each crystal was relaxed beforehand in r²SCAN+rVV10 in VASP. The learned potential PET-MAD ranked its faces and endings, and with D3 chose the arrangement, and but for magnetic metals and some other magnets set the film's thinning and inner displacements and each slab's far face, which DFT holds as they are. r²SCAN+rVV10 in our DFT code (PAW, 480 eV, dipole correction) relaxed up to 6 Å on each side of the interface, and the same atoms of each slab alone, for up to three pairs of endings. The values are those of the pair with the highest work of separation less the cost of its two cuts, which is the potential's less what the bare slabs gain in DFT. Band edges are those of the unstrained bulk crystals in HSE06, plus any spin–orbit shift from r²SCAN in VASP, lined up by the atoms' potentials in each slab's middle, and followed to the interface along any field there.", "check_against_measurements": {"summary": "The valence offsets were compared with published measurements on 103 pairs, whatever face was measured, and the conduction offsets on 40, many of them derived from measured gaps. They were 0.91 and 0.93 eV off (root mean square). Half of the valence offsets were within 0.38 eV, but 19 missed by over 1 eV, and the worst by 3.9 eV. Sorted afterwards, those with a face that is said to be made neutral by a partly filled plane, or with a warning of a field, did no better than predicting no change, and those with a gap of over 6 eV were about 1.2 eV off. The work and the dipole are unchecked. About a fifth of the library was added after this comparison: most of its magnets, ordered alloys and semimetals, every crystal of over 24 atoms, and those with Pr, Nd or a noble gas.", "properties": {"valence offset": {"bar": "missed, with a mean error in a change of 0.92 eV, against a bar of 0.35 and 1.76 for predicting no change", "least_change_taken_as_resolved": "0.95 eV"}, "conduction offset": {"bar": "missed, with a mean error in a change of 0.70 eV, against a bar of 0.35 and 1.42 for predicting no change", "least_change_taken_as_resolved": "0.95 eV"}}}, "warnings": ["CdZnTe₂ is a small ordered cell, which stands for a crystal whose mixed atoms are usually disordered. Its gap and band edges may differ from a random one's by a few tenths of an eV.", "Nothing tests how far the two crystals would react in time, or whether this interface could be grown. Other faces, endings or oxygen contents can give very different values."], "substrate": {"formula": "LiO", "space_group": "P6_3/mmc", "lattice_lengths_A": [3.1, 3.1, 7.562], "face": "(10-12)", "cells_in_the_ending": 1, "outer_planes_before_relaxing": "O, LiO at 0.6 Å, Li₂O at 0.8 Å, Li at 1.2 Å", "on_the_relaxed_bare_face": "each element's outermost atom lies at a depth of 0.0 Å for O and 0.2 Å for Li", "hse06_gap_eV": 4.36, "r2scan_rvv10_gap_without_spin_orbit_coupling_eV": 2.72, "spin_orbit_coupling_included": false, "bare_ionisation_energy_eV": 6.34, "bare_electron_affinity_eV": 1.98}, "film": {"formula": "CdZnTe2", "space_group": "P-4m2", "lattice_lengths_A": [4.431, 4.431, 6.381], "face": "(112)", "cells_in_the_ending": 1, "outer_planes_before_relaxing": "CdZnTe₂, CdZnTe₂ at 2.3 Å", "on_the_relaxed_bare_face": "each element's outermost atom lies at a depth of 0.0 Å for Te, 0.8 Å for Cd and 0.8 Å for Zn", "note": "The lattice lengths are the unstrained crystal's, and the bare levels the strained film's.", "hse06_gap_eV": 1.53, "r2scan_rvv10_gap_without_spin_orbit_coupling_eV": 1.36, "spin_orbit_coupling_included": true, "bare_ionisation_energy_eV": 5.37, "bare_electron_affinity_eV": 3.84}, "fit": "1 cell of CdZnTe₂(112) on 2 of LiO(10-12), with [1-10] along [1-210], in 57.5 Å² and 168 atoms; the film is strained by +3.7% and −1.0% in the plane and −0.6% along its normal", "values": {"valence_offset_eV": 1.59, "conduction_offset_eV": -1.24, "work_of_separation_J_per_m2": 0.76, "shortest_distance_across_A": 2.27, "interface_dipole_eV": 0.62, "alignment": "straddling (type I), with the lower conduction edge in CdZnTe₂ and the higher valence edge in CdZnTe₂"}, "standard_errors": {}, "definitions": {"valence_offset_eV": "The film's valence edge less the substrate's.", "conduction_offset_eV": "The film's conduction edge less the substrate's.", "work_of_separation_J_per_m2": "The energy to part the interface into two relaxed slabs, with the film still strained.", "shortest_distance_across_A": "The shortest distance between an atom of the substrate and one of the film.", "interface_dipole_eV": "How far joining raises the film's levels against the substrate's, from where a common vacuum level puts them."}, "search": ["the learned potential PET-MAD, with D3's dispersion, relaxed 32 placings of 2 pairs of endings, and has a work of separation of 0.85 J/m² for this one", "LiO ends, before relaxing and in one cell of its face, in O, LiO at 0.6 Å, Li₂O at 0.8 Å, Li at 1.2 Å", "CdZnTe₂ ends, before relaxing and in one cell of its face, in CdZnTe₂, CdZnTe₂ at 2.3 Å", "CdZnTe₂'s indices are on its ordered cell's axes, and its (112) is the (110) face of its parent zincblende"], "other_endings": ["in the same DFT with LiO ending in LiO, Li at 0.4 Å, O at 1.2 Å, O at 1.7 Å (the cut goes through a plane of Li₂O₂, and leaves it partly filled, with LiO), which ranks 0.33 J/m² behind: valence offset +0.65 eV, conduction offset −2.18 eV, dipole +1.27 eV and work of separation 0.46 J/m², with a bare ionisation energy of 4.75 eV for LiO and Zn–O nearest across (its joined cell's furthest atom, of Cd, moved 0.80 Å)"], "bonding": "shortest distance across 2.27 Å (Cd–O, the film's atom first); contacts within 1.17 times their covalent radii and 0.7 Å of both atoms' shortest: Cd–O 3.5 per nm² at 2.27–2.41 Å, Te–Li 3.5 per nm² at 2.89 Å, Cd–Li 1.7 per nm² at 2.94 Å", "structure": {"cell_A": [[6.201, 0.0, 0.0], [0.0, 9.275, 0.0], [0.0, 0.0, 51.84]], "symbols": "O Li O Li Li O Li O O Li O Li Li O Li O O Li O Li Li O Li O O Li O Li Li O Li O O Li O Li Li O Li O O Li O Li Li O Li O O Li O Li Li O Li O O Li O Li Li O Li O O Li O Li Li O Li O O Li O Li Li O Li O O Li O Li Li O Li O O Li O Li Li O Li O O Li O Li Li O Li O O Li O Li Li O Li O O Li O Li Li O Li O O Li O Li Li O Li O Te Cd Zn Te Te Cd Zn Te Te Cd Zn Te Te Cd Zn Te Te Cd Zn Te Te Cd Zn Te Te Cd Zn Te Te Cd Zn Te Te Cd Zn Te Te Cd Zn Te", "substrate_atoms": 128, "positions_from_the_learned_potential_A": [[3.1, 1.16, 6.52], [1.56, 5.27, 6.75], [0.01, 6.24, 7.01], [1.54, 7.88, 7.17], [3.1, 2.79, 7.44], [3.1, 9.12, 7.28], [1.55, 0.95, 7.4], [0.01, 4.9, 7.78], [1.55, 2.67, 8.6], [3.1, 6.64, 8.92], [1.55, 7.76, 9.26], [3.1, 9.22, 9.29], [1.55, 4.55, 9.38], [1.55, 1.39, 9.42], [0.0, 2.48, 9.77], [1.55, 6.49, 10.1], [3.1, 4.19, 10.72], [1.55, 8.2, 11.14], [0.0, 0.07, 11.43], [1.55, 1.5, 11.51], [3.1, 6.14, 11.51], [3.1, 2.93, 11.59], [1.55, 4.08, 11.87], [0.0, 8.09, 12.32], [1.55, 5.74, 12.89], [3.1, 0.48, 13.33], [1.55, 1.62, 13.62], [3.1, 3.06, 13.7], [1.55, 7.69, 13.7], [1.55, 4.49, 13.78], [0.0, 5.63, 14.06], [1.55, 0.37, 14.51], [3.1, 7.3, 15.08], [1.55, 2.03, 15.52], [0.0, 3.18, 15.81], [1.55, 4.61, 15.89], [3.1, 9.25, 15.89], [3.1, 6.04, 15.97], [1.55, 7.19, 16.25], [0.0, 1.92, 16.7], [1.55, 8.85, 17.27], [3.1, 3.59, 17.71], [1.55, 4.73, 18.0], [3.1, 6.17, 18.08], [1.55, 1.53, 18.08], [1.55, 7.6, 18.16], [0.0, 8.74, 18.44], [1.55, 3.48, 18.88], [3.09, 1.16, 19.47], [1.56, 5.16, 19.83], [0.01, 6.27, 20.14], [1.58, 7.76, 20.26], [3.12, 3.09, 20.29], [3.09, 9.17, 20.33], [1.56, 1.06, 20.68], [0.0, 5.01, 21.0], [1.59, 2.78, 21.82], [3.1, 6.74, 22.22], [1.53, 7.86, 22.36], [6.16, 9.19, 22.36], [1.51, 4.8, 22.22], [1.57, 1.46, 22.6], [6.17, 2.44, 22.85], [1.49, 6.57, 23.16], [0.0, 1.16, 6.52], [4.66, 5.27, 6.75], [3.11, 6.24, 7.01], [4.64, 7.88, 7.17], [0.0, 2.79, 7.44], [6.2, 9.12, 7.28], [4.65, 0.95, 7.4], [3.11, 4.9, 7.78], [4.66, 2.67, 8.6], [0.0, 6.64, 8.92], [4.65, 7.76, 9.26], [6.2, 9.22, 9.29], [4.65, 4.55, 9.38], [4.65, 1.39, 9.42], [3.1, 2.48, 9.77], [4.65, 6.49, 10.1], [0.0, 4.19, 10.72], [4.65, 8.2, 11.14], [3.1, 0.07, 11.43], [4.65, 1.5, 11.51], [6.2, 6.14, 11.51], [6.2, 2.93, 11.59], [4.65, 4.08, 11.87], [3.1, 8.09, 12.32], [4.65, 5.74, 12.89], [6.2, 0.48, 13.33], [4.65, 1.62, 13.62], [6.2, 3.06, 13.7], [4.65, 7.69, 13.7], [4.65, 4.49, 13.78], [3.1, 5.63, 14.06], [4.65, 0.37, 14.51], [6.2, 7.3, 15.08], [4.65, 2.03, 15.52], [3.1, 3.18, 15.81], [4.65, 4.61, 15.89], [6.2, 9.25, 15.89], [6.2, 6.04, 15.97], [4.65, 7.19, 16.25], [3.1, 1.92, 16.7], [4.65, 8.85, 17.27], [6.2, 3.59, 17.71], [4.65, 4.73, 18.0], [6.2, 6.17, 18.08], [4.65, 1.53, 18.08], [4.65, 7.6, 18.16], [3.1, 8.74, 18.44], [4.65, 3.49, 18.88], [0.02, 1.17, 19.46], [4.63, 5.17, 19.84], [3.09, 6.29, 20.2], [4.62, 7.73, 20.25], [6.17, 3.11, 20.22], [0.02, 9.18, 20.32], [4.65, 1.03, 20.59], [3.09, 5.04, 21.07], [4.66, 2.74, 21.61], [0.01, 6.75, 21.99], [4.67, 7.85, 22.22], [3.15, 9.18, 22.44], [4.67, 4.79, 22.23], [4.65, 1.45, 22.43], [3.18, 2.42, 23.02], [4.73, 6.59, 23.06], [1.87, 7.04, 45.32], [2.95, 4.57, 44.57], [2.99, 9.26, 44.51], [1.69, 2.15, 45.18], [5.04, 0.02, 42.92], [0.37, 6.88, 42.94], [0.36, 2.25, 42.92], [5.05, 4.46, 42.76], [1.92, 2.3, 40.74], [3.41, 9.15, 40.64], [3.44, 4.51, 40.64], [1.92, 6.73, 40.56], [5.02, 4.58, 38.51], [0.31, 2.16, 38.42], [0.34, 6.79, 38.42], [5.02, 9.01, 38.34], [1.92, 6.85, 36.28], [3.41, 4.43, 36.2], [3.44, 9.07, 36.2], [1.92, 2.01, 36.11], [5.02, 9.13, 34.06], [0.31, 6.71, 33.98], [0.34, 2.07, 33.98], [5.02, 4.29, 33.89], [1.92, 2.13, 31.84], [3.41, 8.99, 31.76], [3.44, 4.35, 31.76], [1.92, 6.56, 31.67], [4.99, 4.44, 29.6], [0.26, 2.03, 29.58], [0.38, 6.61, 29.5], [5.05, 8.83, 29.5], [1.81, 6.73, 27.26], [3.4, 4.4, 27.25], [3.42, 8.82, 27.42], [2.03, 1.89, 27.38], [4.77, 9.13, 25.21], [0.07, 6.77, 24.91], [6.17, 1.86, 25.87], [5.15, 4.09, 24.98]], "relaxed_positions_A": [[3.1, 1.16, 6.52], [1.56, 5.27, 6.75], [0.01, 6.24, 7.01], [1.54, 7.88, 7.17], [3.1, 2.79, 7.44], [3.1, 9.12, 7.28], [1.55, 0.95, 7.4], [0.01, 4.9, 7.78], [1.55, 2.67, 8.6], [3.1, 6.64, 8.92], [1.55, 7.76, 9.26], [3.1, 9.22, 9.29], [1.55, 4.55, 9.38], [1.55, 1.39, 9.42], [0.0, 2.48, 9.77], [1.55, 6.49, 10.1], [3.1, 4.19, 10.72], [1.55, 8.2, 11.14], [0.0, 0.07, 11.43], [1.55, 1.5, 11.51], [3.1, 6.14, 11.51], [3.1, 2.93, 11.59], [1.55, 4.08, 11.87], [0.0, 8.09, 12.32], [1.55, 5.74, 12.89], [3.1, 0.48, 13.33], [1.55, 1.62, 13.62], [3.1, 3.06, 13.7], [1.55, 7.69, 13.7], [1.55, 4.49, 13.78], [0.0, 5.63, 14.06], [1.55, 0.37, 14.51], [3.1, 7.3, 15.08], [1.55, 2.03, 15.52], [0.0, 3.18, 15.81], [1.55, 4.61, 15.89], [3.1, 9.25, 15.89], [3.1, 6.04, 15.97], [1.55, 7.19, 16.25], [0.0, 1.92, 16.7], [1.55, 8.85, 17.27], [3.1, 3.59, 17.71], [1.55, 4.73, 18.0], [3.1, 6.17, 18.08], [1.55, 1.53, 18.08], [1.55, 7.6, 18.16], [0.0, 8.74, 18.44], [1.55, 3.48, 18.88], [3.09, 1.15, 19.47], [1.56, 5.16, 19.84], [0.01, 6.26, 20.14], [1.58, 7.75, 20.28], [3.12, 3.09, 20.32], [3.09, 9.17, 20.33], [1.56, 1.05, 20.71], [0.01, 5.0, 21.01], [1.59, 2.77, 21.84], [3.1, 6.73, 22.24], [1.53, 7.85, 22.38], [6.16, 9.17, 22.41], [1.52, 4.77, 22.25], [1.57, 1.46, 22.63], [6.17, 2.43, 22.87], [1.48, 6.56, 23.19], [0.0, 1.16, 6.52], [4.66, 5.27, 6.75], [3.11, 6.24, 7.01], [4.64, 7.88, 7.17], [0.0, 2.79, 7.44], [6.2, 9.12, 7.28], [4.65, 0.95, 7.4], [3.11, 4.9, 7.78], [4.66, 2.67, 8.6], [0.0, 6.64, 8.92], [4.65, 7.76, 9.26], [6.2, 9.22, 9.29], [4.65, 4.55, 9.38], [4.65, 1.39, 9.42], [3.1, 2.48, 9.77], [4.65, 6.49, 10.1], [0.0, 4.19, 10.72], [4.65, 8.2, 11.14], [3.1, 0.07, 11.43], [4.65, 1.5, 11.51], [6.2, 6.14, 11.51], [6.2, 2.93, 11.59], [4.65, 4.08, 11.87], [3.1, 8.09, 12.32], [4.65, 5.74, 12.89], [6.2, 0.48, 13.33], [4.65, 1.62, 13.62], [6.2, 3.06, 13.7], [4.65, 7.69, 13.7], [4.65, 4.49, 13.78], [3.1, 5.63, 14.06], [4.65, 0.37, 14.51], [6.2, 7.3, 15.08], [4.65, 2.03, 15.52], [3.1, 3.18, 15.81], [4.65, 4.61, 15.89], [6.2, 9.25, 15.89], [6.2, 6.04, 15.97], [4.65, 7.19, 16.25], [3.1, 1.92, 16.7], [4.65, 8.85, 17.27], [6.2, 3.59, 17.71], [4.65, 4.73, 18.0], [6.2, 6.17, 18.08], [4.65, 1.53, 18.08], [4.65, 7.6, 18.16], [3.1, 8.74, 18.44], [4.65, 3.49, 18.88], [0.03, 1.16, 19.47], [4.63, 5.16, 19.85], [3.09, 6.28, 20.2], [4.62, 7.72, 20.27], [6.18, 3.1, 20.25], [0.02, 9.18, 20.33], [4.65, 1.02, 20.61], [3.09, 5.04, 21.08], [4.67, 2.74, 21.63], [0.02, 6.74, 21.99], [4.67, 7.83, 22.23], [3.15, 9.16, 22.49], [4.67, 4.77, 22.24], [4.66, 1.44, 22.45], [3.18, 2.4, 23.04], [4.73, 6.58, 23.08], [1.86, 7.04, 45.35], [2.94, 4.57, 44.59], [2.98, 9.25, 44.54], [1.68, 2.14, 45.21], [5.04, 0.02, 42.95], [0.36, 6.87, 42.97], [0.35, 2.24, 42.95], [5.04, 4.46, 42.78], [1.91, 2.3, 40.77], [3.4, 9.15, 40.67], [3.43, 4.51, 40.67], [1.91, 6.73, 40.59], [5.01, 4.57, 38.54], [0.3, 2.15, 38.45], [0.33, 6.79, 38.45], [5.01, 9.0, 38.37], [1.91, 6.85, 36.31], [3.4, 4.43, 36.23], [3.43, 9.06, 36.23], [1.91, 2.0, 36.14], [5.01, 9.12, 34.09], [0.3, 6.7, 34.01], [0.33, 2.06, 34.01], [5.01, 4.28, 33.92], [1.91, 2.13, 31.87], [3.4, 8.98, 31.78], [3.43, 4.34, 31.79], [1.91, 6.56, 31.7], [4.98, 4.44, 29.62], [0.25, 2.03, 29.61], [0.37, 6.6, 29.53], [5.05, 8.83, 29.53], [1.8, 6.72, 27.29], [3.38, 4.4, 27.28], [3.42, 8.81, 27.45], [2.02, 1.88, 27.4], [4.74, 9.13, 25.23], [0.05, 6.78, 24.94], [6.15, 1.86, 25.91], [5.12, 4.08, 25.01]], "largest_force_eV_per_A": 0.041}, "run_times": ["structure search with the learned potential PET-MAD and D3 (168 atoms): 437 s on 16 vCPUs (Intel Xeon).", "r²SCAN+rVV10 potentials and edges of a bulk crystal in our DFT code, 2 runs (4 to 8 atoms): 4 to 5 s each on 16 vCPUs (AMD EPYC).", "HSE06 band edges of a bulk crystal in our DFT code, 2 runs (4 to 8 atoms): 3 to 8 s each on 16 vCPUs (AMD EPYC).", "r²SCAN+rVV10 relaxation of a slab in our DFT code, 5 runs (40 to 168 atoms): 39 to 525 s each on 16 vCPUs (AMD EPYC, Intel Xeon).", "r²SCAN+rVV10 single point of a slab in our DFT code, 5 runs (40 to 168 atoms): 27 to 213 s each on 16 vCPUs (AMD EPYC)."]}